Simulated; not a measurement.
{"material": "P6₃/mmc BN(0001) on R-3m Bi₂Te₃(0001)", "family": "junctions of semiconductors and insulators", "design": {"substrate": "Bi2Te3", "film": "BN", "fit": 1}, "method": "One abrupt interface between two stoichiometric slabs in vacuum, at 0 K, with the film strained to the substrate. Indices are on the axes of each space group's standard setting. Each crystal was relaxed beforehand in r²SCAN+rVV10 in VASP. The learned potential PET-MAD ranked its faces and endings, and with D3 chose the arrangement, and but for magnetic metals and some other magnets set the film's thinning and inner displacements and each slab's far face, which DFT holds as they are. r²SCAN+rVV10 in our DFT code (PAW, 480 eV, dipole correction) relaxed up to 6 Å on each side of the interface, and the same atoms of each slab alone, for up to three pairs of endings. The values are those of the pair with the highest work of separation less the cost of its two cuts, which is the potential's less what the bare slabs gain in DFT. Band edges are those of the unstrained bulk crystals in HSE06, plus any spin–orbit shift, lined up by the atoms' potentials in each slab's middle, and followed to the interface along any field there. The spin–orbit shifts of Bi₂Te₃ are HSE06's own, on that build. They're how far the whole zone's edges move, against the mean potential, when the coupling is turned on.", "check_against_measurements": {"summary": "The valence offsets were compared with published measurements on 103 pairs, whatever face was measured, and the conduction offsets on 40, many of them derived from measured gaps. They were 0.91 and 0.93 eV off (root mean square). Half of the valence offsets were within 0.38 eV, but 19 missed by over 1 eV, and the worst by 3.9 eV. Sorted afterwards, those with a face that is said to be made neutral by a partly filled plane, or with a warning of a field, did no better than predicting no change, and those with a gap of over 6 eV were about 1.2 eV off. The work and the dipole are unchecked. About a fifth of the library was added after this comparison: most of its magnets, ordered alloys and semimetals, every crystal of over 24 atoms, and those with Pr, Nd or a noble gas.", "properties": {"valence offset": {"bar": "missed, with a mean error in a change of 0.92 eV, against a bar of 0.35 and 1.76 for predicting no change", "least_change_taken_as_resolved": "0.95 eV"}, "conduction offset": {"bar": "missed, with a mean error in a change of 0.70 eV, against a bar of 0.35 and 1.42 for predicting no change", "least_change_taken_as_resolved": "0.95 eV"}}}, "known_limit": "Our DFT code often warns that a k-mesh, which is shifted off Γ, lacks the crystal's symmetry. For 107 bulk crystals with that warning, the HSE06 gaps were within 0.1 eV of VASP's. Its effect on the slabs is untested.", "warnings": ["Nothing tests how far the two crystals would react in time, or whether this interface could be grown. Other faces, endings or oxygen contents can give very different values."], "caution": "Some of these results are doubtful; see the notes after them.", "substrate": {"formula": "Bi2Te3", "space_group": "R-3m", "lattice_lengths_A": [4.393, 4.393, 31.582], "face": "(0001)", "cells_in_the_ending": 1, "outer_planes_before_relaxing": "Te, Bi at 1.7 Å", "on_the_relaxed_bare_face": "each element's outermost atom lies at a depth of 0.0 Å for Te and 1.7 Å for Bi", "hse06_gap_eV": 0.08, "r2scan_rvv10_gap_without_spin_orbit_coupling_eV": 0.72, "spin_orbit_coupling_included": true, "bare_ionisation_energy_eV": 5.3, "bare_electron_affinity_eV": 5.21}, "film": {"formula": "BN", "space_group": "P6_3/mmc", "lattice_lengths_A": [2.502, 2.502, 6.471], "face": "(0001)", "cells_in_the_ending": 1, "outer_planes_before_relaxing": "BN, BN at 3.2 Å", "on_the_relaxed_bare_face": "each element's outermost atom lies at a depth of 0.0 Å for N and 0.0 Å for B", "note": "The lattice lengths are the unstrained crystal's, and the bare levels the strained film's.", "hse06_gap_eV": 5.5, "r2scan_rvv10_gap_without_spin_orbit_coupling_eV": 4.72, "spin_orbit_coupling_included": false, "bare_ionisation_energy_eV": 6.79, "bare_electron_affinity_eV": 1.29}, "fit": "3 cells of BN(0001) on 1 of Bi₂Te₃(0001), with [01-10] along [1-210], in 16.7 Å² and 51 atoms; the film is strained by +1.4% and +1.4% in the plane and +0.6% along its normal", "values": {"valence_offset_eV": -1.68, "conduction_offset_eV": 3.74, "work_of_separation_J_per_m2": 0.28, "shortest_distance_across_A": 3.73, "interface_dipole_eV": -0.19, "alignment": "straddling (type I), with the lower conduction edge in Bi₂Te₃ and the higher valence edge in Bi₂Te₃"}, "standard_errors": {}, "definitions": {"valence_offset_eV": "The film's valence edge less the substrate's.", "conduction_offset_eV": "The film's conduction edge less the substrate's.", "work_of_separation_J_per_m2": "The energy to part the interface into two relaxed slabs, with the film still strained.", "shortest_distance_across_A": "The shortest distance between an atom of the substrate and one of the film.", "interface_dipole_eV": "How far joining raises the film's levels against the substrate's, from where a common vacuum level puts them."}, "search": ["the learned potential PET-MAD, with D3's dispersion, relaxed 32 placings, and has a work of separation of 0.29 J/m² for this one", "Bi₂Te₃ ends, before relaxing and in one cell of its face, in Te, Bi at 1.7 Å", "BN ends, before relaxing and in one cell of its face, in BN, BN at 3.2 Å"], "other_endings": [], "bonding": "shortest distance across 3.73 Å (B–Te, the film's atom first); contacts within 1.17 times their covalent radii and 0.7 Å of both atoms' shortest: none", "structure": {"cell_A": [[4.393, 0.0, 0.0], [-2.197, 3.805, 0.0], [0.0, 0.0, 64.0]], "symbols": "Te Bi Te Bi Te Te Bi Te Bi Te Te Bi Te Bi Te B N B N B N B N B N B N B N B N B N B N B N B N B N B N B N B N B N B N", "substrate_atoms": 15, "positions_from_the_learned_potential_A": [[0.01, 0.0, 7.59], [2.2, 1.27, 9.3], [0.0, 2.54, 11.37], [0.0, 0.0, 13.4], [2.2, 1.27, 15.12], [0.0, 2.54, 18.13], [2.2, 3.8, 19.85], [2.2, 1.27, 21.89], [0.0, 2.54, 23.93], [2.2, 3.8, 25.65], [2.2, 1.27, 28.66], [-0.0, 2.54, 30.38], [2.19, 3.8, 32.42], [2.19, 1.26, 34.47], [-0.01, 2.53, 36.17], [1.37, 0.28, 56.4], [0.64, 1.54, 56.41], [0.63, 1.54, 53.05], [1.36, 0.27, 53.05], [1.36, 0.28, 49.66], [0.63, 1.55, 49.66], [0.63, 1.55, 46.41], [1.36, 0.28, 46.41], [1.37, 0.29, 43.03], [0.64, 1.55, 43.03], [0.65, 1.56, 39.66], [1.39, 0.29, 39.66], [-0.83, 1.54, 56.4], [-1.56, 2.81, 56.41], [-1.57, 2.81, 53.05], [-0.83, 1.54, 53.05], [-0.84, 1.55, 49.66], [-1.57, 2.82, 49.66], [-1.57, 2.82, 46.41], [-0.84, 1.55, 46.41], [-0.83, 1.55, 43.03], [-1.56, 2.82, 43.03], [-1.54, 2.83, 39.66], [-0.81, 1.56, 39.67], [1.37, 2.81, 56.4], [2.83, 0.28, 56.41], [2.83, 0.27, 53.05], [1.36, 2.81, 53.05], [1.36, 2.82, 49.66], [2.82, 0.28, 49.66], [2.82, 0.28, 46.41], [1.36, 2.82, 46.41], [1.37, 2.82, 43.03], [2.83, 0.29, 43.03], [2.85, 0.29, 39.66], [1.39, 2.83, 39.67]], "relaxed_positions_A": [[0.01, 0.0, 7.59], [2.2, 1.27, 9.3], [0.0, 2.54, 11.37], [0.0, 0.0, 13.4], [2.2, 1.27, 15.12], [0.0, 2.54, 18.13], [2.2, 3.8, 19.85], [2.2, 1.27, 21.89], [0.0, 2.54, 23.93], [2.2, 3.8, 25.65], [2.2, 1.27, 28.66], [0.0, 2.54, 30.38], [2.19, 3.81, 32.42], [2.2, 1.27, 34.47], [-0.0, 2.55, 36.17], [1.37, 0.27, 56.27], [0.64, 1.54, 56.27], [0.63, 1.54, 52.91], [1.36, 0.27, 52.91], [1.36, 0.28, 49.53], [0.63, 1.55, 49.53], [0.63, 1.55, 46.27], [1.36, 0.28, 46.27], [1.37, 0.29, 43.0], [0.64, 1.56, 43.0], [0.65, 1.55, 39.71], [1.38, 0.28, 39.71], [-0.82, 1.54, 56.27], [-1.56, 2.81, 56.27], [-1.56, 2.8, 52.91], [-0.83, 1.54, 52.91], [-0.84, 1.55, 49.53], [-1.57, 2.82, 49.53], [-1.57, 2.82, 46.27], [-0.84, 1.55, 46.27], [-0.83, 1.56, 43.0], [-1.56, 2.82, 43.0], [-1.55, 2.82, 39.71], [-0.82, 1.55, 39.72], [1.37, 2.81, 56.27], [2.84, 0.27, 56.27], [2.83, 0.27, 52.91], [1.36, 2.8, 52.91], [1.36, 2.82, 49.53], [2.83, 0.28, 49.53], [2.83, 0.28, 46.27], [1.36, 2.82, 46.27], [1.37, 2.82, 43.0], [2.84, 0.29, 43.0], [2.85, 0.28, 39.71], [1.38, 2.82, 39.72]], "largest_force_eV_per_A": 0.024}, "notes_on_the_results": {"warnings": ["Spin–orbit coupling may close or invert Bi₂Te₃'s gap, so its edges may be out by a few tenths of an eV.", "The comparison with measurements had no search of the whole zone, and took every spin–orbit shift from r²SCAN, so it doesn't test how the edges of Bi₂Te₃ are found here."]}, "run_times": ["structure search with the learned potential PET-MAD and D3 (51 atoms): 105 s on 16 vCPUs (AMD EPYC).", "r²SCAN+rVV10 potentials and edges of a bulk crystal in our DFT code, 2 runs (4 to 5 atoms): 3 to 7 s each on 16 vCPUs (AMD EPYC).", "HSE06 band edges of a bulk crystal in our DFT code, 2 runs (4 to 5 atoms): 4 to 10 s each on 16 vCPUs (AMD EPYC).", "r²SCAN+rVV10 relaxation of a slab in our DFT code, 3 runs (15 to 51 atoms): 18 to 77 s each on 16 vCPUs (AMD EPYC).", "r²SCAN+rVV10 single point of a slab in our DFT code, 3 runs (15 to 51 atoms): 11 to 137 s each on 16 vCPUs (AMD EPYC, Intel Xeon).", "HSE06 band edges of Bi₂Te₃, at listed points and over the zone, in our DFT code (5 atoms): 14 s on 16 vCPUs (AMD EPYC).", "HSE06 band edges of Bi₂Te₃ over the zone, without and with spin–orbit coupling, each started from r²SCAN, in our DFT code (5 atoms): 174 s on 16 vCPUs (Intel Xeon).", "HSE06 band edges of BN, at listed points and over the zone, in our DFT code (4 atoms): 6 s on 16 vCPUs (AMD EPYC)."]}